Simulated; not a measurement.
{"series": "H in elemental metals, at vacancies", "what_changes": "the host", "about": "These values are gathered from the members' own records, and the series may have further members that aren't given here. A pair of members is compared in the methods that have both. The methods disagree on it if two put it in opposite orders, each by more than any stated margin, and it's otherwise too close to tell if one is within that margin. Signs are counted likewise. A percentage is null where the mean size is within the margin. Agreement between methods doesn't show that they're right.", "quantities": [{"quantity": "the static solution energy from the guest's element, with the removed atom going to its own pure element, in eV", "methods_and_checks": [{"for": ["Al", "Ti", "V", "Cu", "Zr", "Nb", "Mo", "Ru", "Rh", "Pd", "Ag", "Hf", "Ta", "β-Ta", "W", "β-W", "Re", "Os", "Ir", "Pt", "Au"], "about": "The guest's element is taken as H₂ gas. Calculated in VASP, in an ideal crystal, at r²SCAN's structures, which began from learned potentials' searches. The other methods are single points. A check against measurements of hydrogen in metals met our marks for the heats of solution, solubilities and vacancies' binding or dissociation energies."}, {"for": ["Fe", "Co", "fcc Co", "Ni"], "about": "The guest's element is taken as H₂ gas. Calculated in VASP, in an ideal crystal, at RPBE's structures, which began from learned potentials' searches. The other methods are single points. A check against measurements of hydrogen in metals met our marks for the heats of solution, solubilities and vacancies' binding or dissociation energies."}], "members": [{"member": "Al", "note": "Its own record lists a doubt.", "r²SCAN": 1.17, "r²SCAN+rVV10": 1.18, "PBEsol": 1.01, "RPBE": 1.11}, {"member": "Ti", "r²SCAN": 1.52, "r²SCAN+rVV10": 1.57, "PBEsol": 1.37, "RPBE": 1.51}, {"member": "V", "note": "Its own record lists a doubt.", "r²SCAN": 1.81, "r²SCAN+rVV10": 1.86, "PBEsol": 1.68, "RPBE": 1.81}, {"member": "Fe", "RPBE": 1.78, "r²SCAN": 1.68, "PBEsol": 1.86}, {"member": "Co", "RPBE": 1.81, "r²SCAN": 1.76, "PBEsol": 1.76}, {"member": "fcc Co", "RPBE": 1.77, "r²SCAN": 1.78, "PBEsol": 1.66}, {"member": "Ni", "RPBE": 1.36, "r²SCAN": 1.42, "PBEsol": 1.23}, {"member": "Cu", "r²SCAN": 1.31, "r²SCAN+rVV10": 1.38, "PBEsol": 1.26, "RPBE": 1.31}, {"member": "Zr", "r²SCAN": 1.46, "r²SCAN+rVV10": 1.53, "PBEsol": 1.39, "RPBE": 1.46}, {"member": "Nb", "r²SCAN": 2.04, "r²SCAN+rVV10": 2.1, "PBEsol": 2.01, "RPBE": 2.08}, {"member": "Mo", "r²SCAN": 2.66, "r²SCAN+rVV10": 2.74, "PBEsol": 2.39, "RPBE": 2.54}, {"member": "Ru", "r²SCAN": 2.6, "r²SCAN+rVV10": 2.72, "PBEsol": 2.63, "RPBE": 2.59}, {"member": "Rh", "r²SCAN": 1.59, "r²SCAN+rVV10": 1.73, "PBEsol": 1.72, "RPBE": 1.66}, {"member": "Pd", "note": "Its own record lists a doubt.", "r²SCAN": 0.86, "r²SCAN+rVV10": 0.97, "PBEsol": 0.95, "RPBE": 0.89}, {"member": "Ag", "r²SCAN": 1.32, "r²SCAN+rVV10": 1.4, "PBEsol": 1.19, "RPBE": 1.32}, {"member": "Hf", "r²SCAN": 1.65, "r²SCAN+rVV10": 1.72, "PBEsol": 1.52, "RPBE": 1.61}, {"member": "Ta", "r²SCAN": 2.3, "r²SCAN+rVV10": 2.37, "PBEsol": 2.34, "RPBE": 2.33}, {"member": "β-Ta", "note": "Ta has 5 kinds of site, and its lowest vacancy found is on the Wyckoff site 8i with or without the guest.", "r²SCAN": 2.32, "r²SCAN+rVV10": 2.38, "PBEsol": 2.12, "RPBE": 2.33}, {"member": "W", "note": "Its own record lists a doubt.", "r²SCAN": 3.22, "r²SCAN+rVV10": 3.31, "PBEsol": 2.96, "RPBE": 3.08}, {"member": "β-W", "note": "W has 2 kinds of site, and its lowest vacancy found is on the Wyckoff site 6c with or without the guest.", "r²SCAN": 3.39, "r²SCAN+rVV10": 3.48, "PBEsol": 3.25, "RPBE": 3.31}, {"member": "Re", "r²SCAN": 2.91, "r²SCAN+rVV10": 3.03, "PBEsol": 3.02, "RPBE": 2.97}, {"member": "Os", "r²SCAN": 3.31, "r²SCAN+rVV10": 3.43, "PBEsol": 3.32, "RPBE": 3.25}, {"member": "Ir", "r²SCAN": 1.71, "r²SCAN+rVV10": 1.83, "PBEsol": 1.72, "RPBE": 1.69}, {"member": "Pt", "note": "Its own record lists a doubt.", "r²SCAN": 0.57, "r²SCAN+rVV10": 0.69, "PBEsol": 0.67, "RPBE": 0.67}, {"member": "Au", "r²SCAN": 1.01, "r²SCAN+rVV10": 1.14, "PBEsol": 1.0, "RPBE": 0.99}], "agreement": {"margin": 0.03, "all methods": {"on_each_member's_sign": {"agree": 25, "disagree": 0}, "on_each_pair's_order": {"agree": 278, "disagree": 12, "too_close_to_tell": 10}}, "PBEsol against r²SCAN": {"on_each_member's_sign": {"agree": 25, "disagree": 0}, "on_each_pair's_order": {"agree": 278, "disagree": 12, "too_close_to_tell": 10}, "mean_difference": -0.0536, "mean_absolute_difference_as_percent_of_the_mean_size": 5.8, "mean_absolute_difference_in_changes_between_members_as_percent_of_their_mean_size": 16.5}, "RPBE against r²SCAN": {"on_each_member's_sign": {"agree": 25, "disagree": 0}, "on_each_pair's_order": {"agree": 287, "disagree": 2, "too_close_to_tell": 11}, "mean_difference": -0.0056, "mean_absolute_difference_as_percent_of_the_mean_size": 2.4, "mean_absolute_difference_in_changes_between_members_as_percent_of_their_mean_size": 7.9}, "r²SCAN+rVV10 against r²SCAN": {"on_each_member's_sign": {"agree": 21, "disagree": 0}, "on_each_pair's_order": {"agree": 205, "disagree": 0, "too_close_to_tell": 5}, "mean_difference": 0.0871, "mean_absolute_difference_as_percent_of_the_mean_size": 4.5, "mean_absolute_difference_in_changes_between_members_as_percent_of_their_mean_size": 3.9}}}, {"quantity": "the static binding energy of an interstitial guest to the vacancy, positive where they attract, in eV", "methods_and_checks": [{"for": ["Al", "Ti", "V", "Cu", "Zr", "Nb", "Mo", "Ru", "Rh", "Pd", "Ag", "Hf", "Ta", "β-Ta", "W", "β-W", "Re", "Os", "Ir", "Pt", "Au"], "about": "Calculated in VASP, in an ideal crystal, at r²SCAN's structures, which began from learned potentials' searches. The other methods are single points. A check against measurements of hydrogen in metals met our marks for the heats of solution, solubilities and vacancies' binding or dissociation energies."}, {"for": ["Fe", "Co", "fcc Co", "Ni"], "about": "Calculated in VASP, in an ideal crystal, at RPBE's structures, which began from learned potentials' searches. The other methods are single points. A check against measurements of hydrogen in metals met our marks for the heats of solution, solubilities and vacancies' binding or dissociation energies."}], "members": [{"member": "Al", "note": "Its own record lists a doubt.", "r²SCAN": 0.46, "r²SCAN+rVV10": 0.46, "PBEsol": 0.39, "RPBE": 0.4}, {"member": "Ti", "r²SCAN": 0.28, "r²SCAN+rVV10": 0.28, "PBEsol": 0.23, "RPBE": 0.25}, {"member": "V", "note": "Its own record lists a doubt.", "r²SCAN": 0.33, "r²SCAN+rVV10": 0.34, "PBEsol": 0.38, "RPBE": 0.33}, {"member": "Fe", "RPBE": 0.5, "r²SCAN": 0.45, "PBEsol": 0.72}, {"member": "Co", "RPBE": 0.2, "r²SCAN": 0.2, "PBEsol": 0.25}, {"member": "fcc Co", "RPBE": 0.24, "r²SCAN": 0.34, "PBEsol": 0.26}, {"member": "Ni", "RPBE": 0.24, "r²SCAN": 0.32, "PBEsol": 0.27}, {"member": "Cu", "r²SCAN": 0.29, "r²SCAN+rVV10": 0.3, "PBEsol": 0.27, "RPBE": 0.23}, {"member": "Zr", "r²SCAN": 0.28, "r²SCAN+rVV10": 0.28, "PBEsol": 0.21, "RPBE": 0.25}, {"member": "Nb", "r²SCAN": 0.32, "r²SCAN+rVV10": 0.34, "PBEsol": 0.37, "RPBE": 0.31}, {"member": "Mo", "r²SCAN": 1.04, "r²SCAN+rVV10": 1.07, "PBEsol": 1.04, "RPBE": 0.96}, {"member": "Ru", "r²SCAN": 0.5, "r²SCAN+rVV10": 0.52, "PBEsol": 0.5, "RPBE": 0.44}, {"member": "Rh", "r²SCAN": 0.49, "r²SCAN+rVV10": 0.51, "PBEsol": 0.48, "RPBE": 0.41}, {"member": "Pd", "note": "Its own record lists a doubt.", "r²SCAN": 0.25, "r²SCAN+rVV10": 0.26, "PBEsol": 0.15, "RPBE": 0.19}, {"member": "Ag", "r²SCAN": 0.21, "r²SCAN+rVV10": 0.21, "PBEsol": 0.16, "RPBE": 0.2}, {"member": "Hf", "r²SCAN": 0.46, "r²SCAN+rVV10": 0.47, "PBEsol": 0.4, "RPBE": 0.43}, {"member": "Ta", "r²SCAN": 0.29, "r²SCAN+rVV10": 0.3, "PBEsol": 0.35, "RPBE": 0.28}, {"member": "β-Ta", "note": "Ta has 5 kinds of site, and its lowest vacancy found is on the Wyckoff site 8i with or without the guest.", "r²SCAN": 0.23, "r²SCAN+rVV10": 0.24, "PBEsol": 0.23, "RPBE": 0.22}, {"member": "W", "note": "Its own record lists a doubt.", "r²SCAN": 1.28, "r²SCAN+rVV10": 1.32, "PBEsol": 1.25, "RPBE": 1.2}, {"member": "β-W", "note": "W has 2 kinds of site, and its lowest vacancy found is on the Wyckoff site 6c with or without the guest.", "r²SCAN": 0.92, "r²SCAN+rVV10": 0.94, "PBEsol": 0.93, "RPBE": 0.87}, {"member": "Re", "r²SCAN": 0.41, "r²SCAN+rVV10": 0.42, "PBEsol": 0.41, "RPBE": 0.42}, {"member": "Os", "r²SCAN": 0.95, "r²SCAN+rVV10": 0.97, "PBEsol": 0.94, "RPBE": 0.9}, {"member": "Ir", "r²SCAN": 0.99, "r²SCAN+rVV10": 1.01, "PBEsol": 0.95, "RPBE": 0.88}, {"member": "Pt", "note": "Its own record lists a doubt.", "r²SCAN": 0.54, "r²SCAN+rVV10": 0.57, "PBEsol": 0.62, "RPBE": 0.5}, {"member": "Au", "r²SCAN": 0.34, "r²SCAN+rVV10": 0.35, "PBEsol": 0.36, "RPBE": 0.31}], "agreement": {"margin": 0.03, "all methods": {"on_each_member's_sign": {"agree": 25, "disagree": 0}, "on_each_pair's_order": {"agree": 230, "disagree": 6, "too_close_to_tell": 64}}, "PBEsol against r²SCAN": {"on_each_member's_sign": {"agree": 25, "disagree": 0}, "on_each_pair's_order": {"agree": 239, "disagree": 6, "too_close_to_tell": 55}, "mean_difference": -0.002, "mean_absolute_difference_as_percent_of_the_mean_size": 10.1, "mean_absolute_difference_in_changes_between_members_as_percent_of_their_mean_size": 24.1}, "RPBE against r²SCAN": {"on_each_member's_sign": {"agree": 25, "disagree": 0}, "on_each_pair's_order": {"agree": 241, "disagree": 3, "too_close_to_tell": 56}, "mean_difference": -0.0404, "mean_absolute_difference_as_percent_of_the_mean_size": 9.3, "mean_absolute_difference_in_changes_between_members_as_percent_of_their_mean_size": 14.0}, "r²SCAN+rVV10 against r²SCAN": {"on_each_member's_sign": {"agree": 21, "disagree": 0}, "on_each_pair's_order": {"agree": 190, "disagree": 0, "too_close_to_tell": 20}, "mean_difference": 0.0143, "mean_absolute_difference_as_percent_of_the_mean_size": 2.8, "mean_absolute_difference_in_changes_between_members_as_percent_of_their_mean_size": 3.5}}}]}